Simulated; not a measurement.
{"formula": "Ca3Si4P6", "space_group": "P2_1/m", "property": "orbital make-up of the electronic states", "method": {"name": "r²SCAN, with Löwdin's projections of the states", "program": "our DFT code", "known_error": "In our tests on 61 crystals, our DFT code and VASP agreed within 0.05 eV on a centre and 1 point on a share nine times in ten, but another choice of orbitals often changes a share by 10 to 60% of itself, and typically moves a centre by 0.1 eV, or by 0.3 for an early metal's d and 0.7 for a metal's p."}, "notes": ["Our DFT code projects the states on free atoms' orbitals, made orthogonal by Löwdin's method, and our own script averages over energy, so counts and shares are approximate.", "A shell's centre is the mean energy of the middle 80% of its filled states, over all its element's atoms, and its marks are the means around their 10% and 90% points. Its count includes its share of the bonds, so a formally empty shell has one too.", "Energies are from the valence-band top, and states are counted down to −17 eV. A shell may have gaps between its marks, so its centre is a mean and needn't be a level. Weight in a distant band can pull a mark far out, and the centre too.", "The shares of the highest filled and the lowest empty state are means over any states that are degenerate with them. Those within 0.3 eV can differ, since a flatter band nearby can outweigh that state.", "The rest of the states lies in shells that aren't named, such as most elements' outer s, or in no orbital, as between the atoms. Most metals' empty p shells aren't projected on, so their neighbours' counts and shares take in part of that weight.", "The empty d shell of Ca is projected on for the shares, and not for the counts.", "The d shell of Ca is wide enough to take in part of the neighbours' states, so its weight in the filled states can be too high."], "structure": {"cell": {"a": 7.275, "b": 7.096, "c": 10.765, "beta": 99.85}, "sites": [["Ca", "2e", 0.0034, 0.25, 0.0211], ["Ca", "2e", 0.4167, 0.25, 0.6632], ["Ca", "2e", 0.9098, 0.25, 0.6482], ["Si", "2e", 0.3216, 0.25, 0.3151], ["Si", "2e", 0.8358, 0.25, 0.3166], ["Si", "4f", 0.4758, 0.5767, 0.9038], ["P", "2e", 0.113, 0.25, 0.4446], ["P", "2e", 0.6076, 0.25, 0.4366], ["P", "4f", 0.1891, 0.0028, 0.8118], ["P", "4f", 0.2824, 0.5028, 0.1869]], "relaxed_in": "r²SCAN", "starting_structure": "a guess, made by putting other elements into another crystal's structure, and relaxing or resizing it with learned potentials"}, "values": {"filled_shells": {"Si 3p": {"electrons_per_atom": 2.6, "centre_eV": null, "lower_mark_eV": null, "upper_mark_eV": -2.0}, "P 3p": {"electrons_per_atom": 4.2, "centre_eV": -2.94, "lower_mark_eV": -6.3, "upper_mark_eV": -1.0}}, "shares_within_0.3_eV_of_the_valence_band_top_percent": {"P 3p": 89, "Ca 3d": 4, "Si 3p": 2, "the rest": 4}, "shares_within_0.3_eV_of_the_conduction_band_bottom_percent": {"Ca 3d": 30, "Si 3p": 27, "P 3p": 13, "the rest": 30}, "shares_of_the_highest_filled_state_percent": {"P 3p": 93, "Si 3p": 2, "Ca 3d": 2, "the rest": 3}, "shares_of_the_lowest_empty_state_percent": {"Si 3p": 33, "Ca 3d": 26, "P 3p": 12, "the rest": 29}}, "ground_state": {"method": "r²SCAN", "program": "our DFT code", "energy_above_hull_meV_per_atom": 59, "magnetic_order": "none"}, "notes_on_the_results": {"notes": ["Part of Si 3p lies far down, among the s bands, which pull its lower mark down to −11.3 eV, and can pull its centre too, which comes out at −5.42 eV, so neither is given as a value.", "The remaining notes are on the crystal's structure and ground state.", "At its size, the gap in r²SCAN is typically 20 to 40% too narrow, by our tests, and can be under half the real one."]}, "run_times": {"this_property": ["Our DFT code, r²SCAN single point with density of states, 2 runs (26 atoms, 48 k-points, 384-point k-mesh for the density of states): 44 to 52 s each on 16 vCPUs (AMD EPYC).", "Of these, the runs added for the analysis of the shells (methods run: r²SCAN) used 14 vCPU-minutes.", "Of these, the runs added for the analysis of the band edges (methods run: r²SCAN) used 12 vCPU-minutes.", "A calculation may also rest on runs that weren't added for it."]}}